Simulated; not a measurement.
{"formula": "SrAtF", "space_group": "P4/nmm", "property": "Bader charges", "method": {"name": "r²SCAN+rVV10, with Bader's analysis of the density", "program": "our DFT code", "known_error": "In our tests on over 100 crystals, our DFT code's and VASP's mean charges of an element differed by 0.01 e in the median, and by about 0.3 e at most, in perchlorates, where our DFT code's match a calculation with all the electrons."}, "notes": ["A Bader charge is not an oxidation state: in a salt it's usually smaller, and in an alloy it also counts how the atoms share the space.", "Our own script averages the atoms' charges, and gives any maximum of the density on a bond between two like atoms of a non-metal or metalloid to those atoms.", "The values leave out spin–orbit coupling.", "The remaining notes are on the crystal's structure and ground state.", "Nearly all the compounds of At from which the hull is built are copies of like elements' compounds, so a missing competing phase is likelier than usual.", "Spin–orbit coupling, left out unless a result names it, is strong in At. In our r²SCAN tests it raised four astatides' formation energies by 0.2 eV per At atom, lowered KAtF₄'s by as much, and narrowed the astatides' gaps by up to 0.9 eV.", "The gap in r²SCAN+rVV10 is typically 20 to 30% too narrow, by our tests.", "With spin–orbit coupling a gap in r²SCAN+rVV10 is usually too narrow, so it needn't be nearer the real one than the gap without."], "structure": {"origin_choice": 2, "cell": {"a": 4.281, "c": 9.205}, "sites": [["Sr", "2c", 0.25, 0.25, 0.1412], ["At", "2c", 0.25, 0.25, 0.67], ["F", "2a", 0.75, 0.25, 0]], "relaxed_in": "r²SCAN+rVV10", "starting_structure": "a guess, made by putting other elements into another crystal's structure, with its cell estimated from like compounds, by learned potentials and a fit to DFT's volumes"}, "values": {"mean_charges_e": {"Sr": 1.62, "At": -0.74, "F": -0.88}, "mean_basin_volumes_Å3": {"Sr": 18.2, "At": 51.8, "F": 14.4}}, "ground_state": {"method": "r²SCAN+rVV10", "program": "our DFT code", "energy_above_hull_meV_per_atom": 0, "magnetic_order": "none"}, "run_times": {"this_property": ["Our DFT code, r²SCAN+rVV10 single point with Bader charges (6 atoms, 216 k-points): 10 s on 4 vCPUs (Intel Xeon)."]}}